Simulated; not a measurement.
{"formula": "Y3P2Te", "space_group": "P6_3/mmc", "property": "plasma frequency and Fermi velocity", "method": {"name": "r²SCAN+rVV10", "program": "The DFT code and BoltzTraP2 26.3.1", "known_error": "In our tests on 28 metals, its plasma frequencies missed the measured ones by 13% in the median and were mostly too high, most of all in the magnets Fe and FeSn, at 1.7 and 2.6 times the measured."}, "notes": ["BoltzTraP2 interpolated the bands from 960 irreducible k-points. The sums over the Fermi surface are at 300 K, without spin–orbit coupling. The plasma frequency is Drude's, unscreened. All electrons are taken to have one mean free path λ, which isn't calculated. Correlations that make electrons heavier are left out."], "caution": "The crystal's structure or ground state is in some doubt; see the notes after the results.", "structure": {"cell": {"a": 4.08, "c": 20.539}, "sites": [["Y", "2a", 0, 0, 0], ["Y", "4f", "1/3", "2/3", 0.1493], ["P", "4f", "1/3", "2/3", 0.5789], ["Te", "2b", 0, 0, 0.25]], "relaxed_in": "r²SCAN+rVV10", "starting_structure": "a guess, made by putting other elements into another crystal's structure, and relaxing or resizing it with learned potentials"}, "values": {"plasma_frequency_eV": 3.12, "rms_fermi_velocity_1e5_m_per_s": 6.29, "resistivity_times_mean_free_path_1e-16_ohm_m2": 32.0, "lowest_plasma_frequency_eV": 0.53, "highest_plasma_frequency_eV": 3.8, "resistivity_times_mean_free_path_along_best_axis_1e-16_ohm_m2": 21.6, "resistivity_times_mean_free_path_along_worst_axis_1e-16_ohm_m2": 950}, "ground_state": {"method": "r²SCAN+rVV10", "program": "dft", "energy_above_hull_meV_per_atom": 0, "magnetic_order": "none"}, "notes_on_the_results": {"notes": ["The plasma frequency is 3.80 eV in the ab plane and 0.53 along c, with a root mean square of 3.12. On their own k-mesh, these sums have 0.23 states per eV and atom at the Fermi level.", "The resistivity times λ is 21.6 × 10⁻¹⁶ Ω m² in the ab plane and 950 along c, with a harmonic mean of 32.0.", "The remaining notes are on the crystal's structure and ground state.", "Learned potentials relaxed some other structures of this formula and put them higher, and DFT didn't calculate them, so one may still be lower."]}, "run_times": {"this_property": ["r²SCAN+rVV10 single point with band energies, 9 runs (12 atoms, 200 k-points): from 9 s (bands at 38 k-points) to 36 s (bands at 960 k-points) on 16 vCPUs (AMD EPYC), summing to 2.6 min.", "BoltzTraP2, band interpolation and Boltzmann transport, 5 runs (12 atoms): from 3 s (3 bands, 38 irreducible k-points) to 9 s (4 bands, 960 irreducible k-points) on 4 vCPUs (AMD EPYC), summing to 22 s.", "Together these used 44 vCPU-minutes."]}}